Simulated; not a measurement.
{"formula": "TiP2S8", "space_group": "P-4n2", "property": "orbital make-up of the electronic states", "method": {"name": "r²SCAN+rVV10, with Löwdin's projections of the states", "program": "our DFT code", "known_error": "In our tests on 61 crystals, our DFT code and VASP agreed within 0.05 eV on a centre and 1 point on a share nine times in ten, but another choice of orbitals often changes a share by 10 to 60% of itself, and typically moves a centre by 0.1 eV, or by 0.3 for an early metal's d and 0.7 for a metal's p."}, "notes": ["Our DFT code projects the states on free atoms' orbitals, made orthogonal by Löwdin's method, and our own script averages over energy, so counts and shares are approximate.", "A shell's centre is the mean energy of the middle 80% of its filled states, over all its element's atoms, and its marks are the means around their 10% and 90% points. Its count includes its share of the bonds, so a formally empty shell has one too.", "Energies are from the valence-band top, and states are counted down to −17 eV. A shell may have gaps between its marks, so its centre is a mean and needn't be a level. Weight in a distant band can pull a mark far out, and the centre too.", "The shares of the highest filled and the lowest empty state are means over any states that are degenerate with them. Those within 0.3 eV can differ, since a flatter band nearby can outweigh that state.", "The rest of the states lies in shells that aren't named, such as most elements' outer s, or in no orbital, as between the atoms. Most metals' empty p shells aren't projected on, so their neighbours' counts and shares take in part of that weight.", "The remaining notes are on the crystal's structure and ground state.", "The gap in r²SCAN+rVV10 is typically 20 to 30% too narrow, by our tests."], "values": {"filled_shells": {"Ti 3d": {"electrons_per_atom": 2.7, "centre_eV": -2.25, "lower_mark_eV": -7.6, "upper_mark_eV": -0.4}, "P 3p": {"electrons_per_atom": 2.8, "centre_eV": null, "lower_mark_eV": null, "upper_mark_eV": -3.8}, "S 3p": {"electrons_per_atom": 4.4, "centre_eV": -2.91, "lower_mark_eV": -6.7, "upper_mark_eV": -0.7}}, "shares_within_0.3_eV_of_the_valence_band_top_percent": {"S 3p": 79, "Ti 3d": 18, "P 3p": 1, "the rest": 2}, "shares_within_0.3_eV_of_the_conduction_band_bottom_percent": {"Ti 3d": 78, "S 3p": 16, "P 3p": 1, "the rest": 4}, "shares_of_the_highest_filled_state_percent": {"S 3p": 72, "Ti 3d": 26, "the rest": 1}, "shares_of_the_lowest_empty_state_percent": {"Ti 3d": 81, "S 3p": 13, "P 3p": 1, "the rest": 4}}, "structure": {"cell": {"a": 12.166, "c": 7.138}, "sites": [["Ti", "4f", 0.0921, 0.4079, 0.25], ["P", "8i", 0.0735, 0.1726, 0.0767], ["S", "8i", 0.0089, 0.7779, 0.3008], ["S", "8i", 0.0217, 0.8548, 0.834], ["S", "8i", 0.0578, 0.5599, 0.4803], ["S", "8i", 0.1835, 0.2861, 0.003]], "relaxed_in": "r²SCAN+rVV10", "starting_structure": "a guess, made by putting other elements into another crystal's structure, and relaxing or resizing it with learned potentials"}, "ground_state": {"method": "r²SCAN+rVV10", "program": "our DFT code", "energy_above_hull_meV_per_atom": 0, "magnetic_order": "none"}, "notes_on_the_results": {"notes": ["Part of P 3p lies far down, among the s bands, which pull its lower mark down to −13.7 eV, and can pull its centre too, which comes out at −7.93 eV, so neither is given as a value."]}, "run_times": {"this_property": ["Our DFT code, r²SCAN+rVV10 single point with density of states (44 atoms, 36 k-points, 200-point k-mesh for the density of states): 2.8 min on 16 vCPUs (AMD EPYC)."]}}